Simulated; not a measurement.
{"formula": "Ra3V2S8", "space_group": "R-3m", "property": "effective masses", "method": {"name": "r²SCAN+rVV10 without spin–orbit coupling or phonons, as the bare bands' conductivity masses, averaged over each edge's carriers at 300 K", "program": "The DFT code and BoltzTraP2 26.3.1", "known_error": "In our tests against HSE06 with spin–orbit coupling, r²SCAN's mean masses were 8% off for the electrons of 12 semiconductors and 13% off for the holes of nine, which were mostly too light."}, "notes": ["A carrier's mass is the harmonic mean over directions.", "The distance to the next band is the least at one k-point, among the states within 0.1 eV of the edge.", "Coordinates of k are in the reciprocal axes of the conventional cell.", "The remaining notes are on the crystal's structure and ground state.", "Nearly all the compounds of Ra from which the hull is built are copies of like elements' compounds, so a missing competing phase is likelier than usual.", "The gap in r²SCAN+rVV10 is typically 20 to 30% too narrow, by our tests."], "structure": {"cell": {"a": 6.753, "c": 26.734}, "sites": [["Ra", "3a", 0, 0, 0], ["Ra", "6c", 0, 0, 0.2101], ["V", "6c", 0, 0, 0.4083], ["S", "6c", 0, 0, 0.3286], ["S", "18h", 0.163, 0.837, 0.1039]], "relaxed_in": "r²SCAN+rVV10", "starting_structure": "a guess, made by putting other elements into another crystal's structure, with its cell estimated from like compounds, by learned potentials and a fit to DFT's volumes"}, "values": {"electron_mass_mₑ": 2.3, "electron_masses_by_direction_mₑ": {"in the ab plane": 2.3, "along c": 2.3}, "electron_density_of_states_mass_mₑ": 4.9, "effective_density_of_conduction_states_at_300_K_per_cm3": 2.7e+20, "conduction_bottom_at": "zone-boundary point k = (0.5, 0, 0.5)", "distance_to_the_next_conduction_band_eV": 0.17, "hole_mass_mₑ": 1.1, "hole_masses_by_direction_mₑ": {"in the ab plane": 0.92, "along c": 1.8}, "hole_density_of_states_mass_mₑ": 3.1, "effective_density_of_valence_states_at_300_K_per_cm3": 1.4e+20, "valence_top_at": "Γ", "distance_to_the_next_valence_band_eV": 0.0}, "ground_state": {"method": "r²SCAN+rVV10", "program": "dft", "energy_above_hull_meV_per_atom": 0, "magnetic_order": "none"}, "run_times": {"this_property": ["r²SCAN+rVV10 single point with band energies, 6 runs (13 atoms, 36 k-points): from 13 s (bands at 28 k-points) to 53 s (bands at 320 k-points) on 16 vCPUs (Intel Xeon), summing to 3.5 min.", "r²SCAN+rVV10 single point with band energies (13 atoms, 36 k-points, bands at 1 k-point): 37 s on 4 vCPUs (Intel Xeon).", "BoltzTraP2, band interpolation and Boltzmann transport (13 atoms, 8 bands, 513 irreducible k-points): 12 s on 4 vCPUs (Intel Xeon).", "Together these used 59 vCPU-minutes."]}}